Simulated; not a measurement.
{"material": "Fm-3m PbSe(111) on P-3m1 GeSb₄Te₇(0001)", "family": "junctions of semiconductors and insulators", "design": {"substrate": "GeSb4Te7", "film": "PbSe", "fit": 1}, "method": "Our DFT code. r²SCAN+rVV10 with PAW at 480 eV and a dipole correction, on two stoichiometric slabs that meet at one interface, in vacuum. A metal's slab is about 12 Å thick, and another's about 18 to 22 Å, or less in the densest crystals. The learned potential PET-MAD, with D3, thins the strained film, relaxes each slab's far face, and searches the placings of a few stored endings. It moves a magnetic metal, and some other magnets, only as a whole, and those thin as a usual metal does. For up to three pairs of endings, DFT then relaxes up to 6 Å on each side of the interface, with the rest of the film rigid, and the same atoms of each slab alone. The values are those of the pair with the highest work of separation less the cost of its two cuts, which is the potential's less what the bare slabs gain in DFT. Band edges are the unstrained bulk crystals' in HSE06, plus spin–orbit shifts from r²SCAN in VASP where an element is as heavy as Cu (in a magnet, only with Se, Br, Te or I). They are lined up by the atoms' potentials in each slab's middle, and followed to the interface along any field there. Where a metal's carriers enter r²SCAN's own bands, they are read just behind the relaxed atoms. The crystals were relaxed once beforehand in VASP's r²SCAN+rVV10, and PET-MAD ranked their faces.", "check_against_measurements": {"summary": "The valence offsets were compared with published measurements on 103 pairs, whatever face was measured, and the conduction offsets on 40, many of them derived from measured gaps. They were 0.91 and 0.93 eV off (root mean square). Half of the valence offsets were within 0.38 eV, but 19 missed by over 1 eV, and the worst by 3.9 eV. Sorted afterwards, those with a face that is said to be made neutral by a partly filled plane, or with a warning of a field, did no better than predicting no change, and those with a gap of over 6 eV were about 1.2 eV off. The work and the dipole are unchecked. About a fifth of the library was added after this comparison: most of its magnets, ordered alloys and semimetals, every crystal of over 24 atoms, and those with Pr, Nd or a noble gas.", "properties": {"valence offset": {"bar": "missed, with a mean error in a change of 0.92 eV, against a bar of 0.35 and 1.76 for predicting no change", "least_change_taken_as_resolved": "0.95 eV"}, "conduction offset": {"bar": "missed, with a mean error in a change of 0.70 eV, against a bar of 0.35 and 1.42 for predicting no change", "least_change_taken_as_resolved": "0.95 eV"}}}, "known_limit": "Our DFT code often warns that a k-mesh, which is shifted off Γ, lacks the crystal's symmetry. For 107 bulk crystals with that warning, the HSE06 gaps were within 0.1 eV of VASP's. Its effect on the slabs is untested.", "no_result": "The band edges of bulk GeSb₄Te₇ couldn't be calculated, so no DFT was run on the interface. The electrons did not reach self-consistency.", "run_times": ["structure search with the learned potential PET-MAD and D3 (52 atoms): 122 s on 16 vCPUs (AMD EPYC).", "r²SCAN+rVV10 potentials and edges of a bulk crystal in our DFT code, 2 runs (2 to 12 atoms): 4 to 17 s each on 16 vCPUs (AMD EPYC).", "HSE06 band edges of a bulk crystal in our DFT code, 2 runs (2 to 12 atoms): 6 to 36 s each on 16 vCPUs (AMD EPYC)."]}